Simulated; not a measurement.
{"material": "Fm-3m Pd(100) on Cmcm Gd₃NbO₇(010)", "family": "metals on semiconductors and insulators", "design": {"substrate": "Gd3NbO7", "film": "Pd", "fit": 1}, "method": "One abrupt interface between two stoichiometric slabs in vacuum, at 0 K, with the film strained to the substrate. Indices are on the axes of each space group's standard setting. Each crystal was relaxed beforehand in r²SCAN+rVV10 in VASP. The learned potential PET-MAD ranked its faces and endings, and with D3 chose the arrangement, and but for magnetic metals and some other magnets set the film's thinning and inner displacements and each slab's far face, which DFT holds as they are. r²SCAN+rVV10 in our DFT code (PAW, 480 eV, dipole correction) relaxed up to 6 Å on each side of the interface, and the same atoms of each slab alone, for up to three pairs of endings. The values are those of the pair with the highest work of separation less the cost of its two cuts, which is the potential's less what the bare slabs gain in DFT. Band edges are those of the unstrained bulk crystals in HSE06, plus any spin–orbit shift from r²SCAN in VASP, lined up by the atoms' potentials in each slab's middle, and followed to the interface along any field there.", "check_against_measurements": {"summary": "The barriers were compared with published measurements on 249 pairs, whatever face was measured and with a pair's two barriers related by its measured gap, and were 0.45 eV off for electrons and 0.53 for holes (root mean square), with the largest misses on wide gaps. Their differences between two substrates under one metal beat predicting none, though for electrons only narrowly without the gaps of over 5 eV, but those between two metals on one substrate didn't: they were 0.44 eV off against 0.38, though 70% of those measured at 0.2 eV or more had the right sign. The works were compared with those of 62 pairs, mostly from liquid drops on ceramics or glass and then raised by 28% (the median by which the solid metals' calculated surface energies exceed their liquids' measured surface tensions), and were 0.76 J/m² too high on average, most of all on nitrides, SiC and diamond, and their differences were worse than predicting none (1.04 against 0.54 J/m²). The dipole is unchecked. Where two metals' barriers were calculated to differ by 0.65 eV or more, the measured difference was typically a third of that, so a ranking of metals is the calculation's, and may not hold in real contacts. The 25 electron barriers that were calculated at 0.6 eV or less, with 1.5 eV or more for holes, were 0.5 eV too low on average. About a fifth of the library was added after this comparison: most of its magnets, ordered alloys and semimetals, every crystal of over 24 atoms, and those with Pr, Nd or a noble gas. Eleven electron barriers with those metals, seven of them Cr's, were then 0.77 eV off, or 0.43 without Cr on BN, which was 2.2 eV too low. Three more were stopped unfinished.", "properties": {"electron barrier": {"bar": "missed, with an error in a change of substrate of 0.63 eV, against a bar of 0.40 and 1.31 for predicting no change", "least_change_taken_as_resolved": "0.65 eV"}, "hole barrier": {"bar": "missed, with an error in a change of substrate of 0.80 eV, against a bar of 0.40 and 1.71 for predicting no change", "least_change_taken_as_resolved": "0.8 eV"}}, "failed": {"a barrier's change between two metals on one substrate": "an error of 0.44 eV, against a bar of 0.40 and 0.38 for predicting no change", "work of separation": "an error in a change of 1.04 J/m², against a bar of 0.45 and 0.54 for predicting no change"}}, "known_limit": "Against measurements of liquid metals on crystals with a gap, this method's works of separation did worse than predicting no change. They are those of ideal, clean faces, and can be many times the measured ones, above all on diamond, SiC and nitrides. Where our DFT code holds a lanthanide's 4f shell in the core, it uses pslibrary's PAW files with an added f projector. That projector was set by agreement with VASP, so a repeat in VASP isn't wholly independent.", "warnings": ["The 4f electrons of Gd are held in the core, as for a trivalent atom, by pslibrary's PAW files with an added f projector that was set by agreement with VASP.", "Nothing tests how far the two crystals would react in time, or whether this interface could be grown. Other faces, endings or oxygen contents can give very different values."], "caution": "Some of these results are doubtful; see the notes after them.", "substrate": {"formula": "Gd3NbO7", "space_group": "Cmcm", "lattice_lengths_A": [7.429, 10.543, 7.512], "face": "(010)", "cells_in_the_ending": 1, "outer_planes_before_relaxing": "O, Gd₂ at 1.4 Å, O₅ at 2.5 Å (the cut goes through a plane of O₆, and leaves it partly filled, with O)", "on_the_relaxed_bare_face": "each element's outermost atom lies at a depth of 0.0 Å for O, 1.3 Å for Gd and 3.6 Å for Nb", "hse06_gap_eV": 4.26, "r2scan_rvv10_gap_without_spin_orbit_coupling_eV": 3.24, "spin_orbit_coupling_included": true, "bare_ionisation_energy_eV": 6.91, "bare_electron_affinity_eV": 2.66}, "film": {"formula": "Pd", "space_group": "Fm-3m", "lattice_lengths_A": [3.897, 3.897, 3.897], "face": "(100)", "cells_in_the_ending": 1, "outer_planes_before_relaxing": "Pd, Pd at 1.9 Å", "note": "The lattice lengths are the unstrained crystal's, and the bare levels the strained film's.", "bare_work_function_eV": 5.26}, "fit": "8 cells of Pd(100) on 1 of Gd₃NbO₇(010), with [010] along [100], in 55.8 Å² and 136 atoms; the film is strained by −3.6% and −4.7% in the plane and +5.9% along its normal", "values": {"electron_barrier_eV": 2.23, "hole_barrier_eV": 2.03, "work_of_separation_J_per_m2": 1.14, "shortest_distance_across_A": 2.05, "interface_dipole_eV": 0.37}, "standard_errors": {}, "definitions": {"electron_barrier_eV": "The substrate's conduction edge less the Fermi level.", "hole_barrier_eV": "The Fermi level less the substrate's valence edge.", "work_of_separation_J_per_m2": "The energy to part the interface into two relaxed slabs, with the film still strained.", "shortest_distance_across_A": "The shortest distance between an atom of the substrate and one of the film.", "interface_dipole_eV": "How far joining raises the film's levels against the substrate's, from where a common vacuum level puts them."}, "search": ["the learned potential PET-MAD, with D3's dispersion, relaxed 32 placings, and has a work of separation of 1.11 J/m² for this one", "Gd₃NbO₇ ends, before relaxing and in one cell of its face, in O, Gd₂ at 1.4 Å, O₅ at 2.5 Å (the cut goes through a plane of O₆, and leaves it partly filled, with O)", "the potential has no spin, and was given Y in place of Gd"], "other_endings": [], "bonding": "shortest distance across 2.05 Å (Pd–O, the film's atom first); contacts within 1.17 times their covalent radii and 0.7 Å of both atoms' shortest: Pd–O 3.6 per nm² at 2.05 Å, Pd–Gd 7.2 per nm² at 2.90–3.51 Å", "structure": {"cell_A": [[7.429, 0.0, 0.0], [0.0, 7.512, 0.0], [0.0, 0.0, 48.0]], "symbols": "O Gd Gd O O O O O O Gd Gd Nb Nb O O O O O O O Gd Gd Gd Gd O O O O O O O Gd Gd Nb Nb O O O O O O O Gd Gd Gd Gd O O O O O O O Gd Gd Nb Nb O O O O O O O Gd Gd Gd Gd O O O O O O O Gd Gd Nb Nb O O O O O O Gd Gd O Pd Pd Pd Pd Pd Pd Pd Pd Pd Pd Pd Pd Pd Pd Pd Pd Pd Pd Pd Pd Pd Pd Pd Pd Pd Pd Pd Pd Pd Pd Pd Pd Pd Pd Pd Pd Pd Pd Pd Pd Pd Pd Pd Pd Pd Pd Pd Pd", "substrate_atoms": 88, "positions_from_the_learned_potential_A": [[7.34, 5.63, 6.83], [5.76, 5.65, 8.15], [1.55, 5.61, 8.09], [3.64, 5.62, 8.86], [5.79, 0.14, 9.18], [5.8, 3.64, 9.14], [1.54, 0.11, 9.09], [1.53, 3.6, 9.11], [7.4, 5.63, 9.73], [3.73, 3.89, 10.4], [3.46, 7.41, 10.36], [7.41, 3.69, 10.27], [7.36, 0.06, 10.28], [7.43, 1.88, 11.04], [1.55, 7.33, 11.64], [1.43, 4.0, 11.67], [6.2, 7.24, 11.79], [5.97, 3.97, 11.7], [3.72, 1.88, 11.45], [3.73, 5.66, 11.71], [1.72, 1.89, 12.75], [5.71, 1.87, 12.75], [1.94, 5.66, 13.1], [5.48, 5.61, 13.13], [0.0, 1.88, 14.12], [0.0, 5.63, 14.19], [2.26, 0.24, 14.25], [2.26, 3.52, 14.25], [5.17, 0.24, 14.25], [5.17, 3.52, 14.25], [3.71, 5.63, 14.86], [0.0, 3.76, 15.56], [0.0, 0.0, 15.56], [3.71, 3.76, 15.56], [3.71, 0.0, 15.56], [3.71, 1.88, 16.25], [5.17, 7.27, 16.86], [5.17, 3.99, 16.86], [2.26, 7.27, 16.86], [2.26, 3.99, 16.86], [0.0, 1.88, 16.92], [0.0, 5.63, 16.99], [5.44, 1.88, 18.0], [1.99, 1.88, 18.0], [5.7, 5.63, 18.38], [1.72, 5.63, 18.38], [3.71, 1.88, 19.39], [3.71, 5.63, 19.46], [5.97, 0.24, 19.52], [5.97, 3.52, 19.52], [1.46, 0.24, 19.52], [1.46, 3.52, 19.52], [0.0, 5.63, 20.13], [3.71, 3.76, 20.83], [3.71, 0.0, 20.83], [0.0, 3.76, 20.83], [0.0, 0.0, 20.83], [0.0, 1.88, 21.53], [1.46, 7.27, 22.13], [1.46, 3.99, 22.13], [5.97, 7.27, 22.13], [5.97, 3.99, 22.13], [3.71, 1.88, 22.19], [3.71, 5.63, 22.26], [1.79, 1.9, 23.29], [5.66, 1.87, 23.22], [2.01, 5.65, 23.65], [5.42, 5.61, 23.63], [7.41, 1.95, 24.58], [7.43, 5.63, 24.87], [2.27, 0.26, 24.83], [2.2, 3.58, 24.72], [5.24, 0.21, 24.71], [4.92, 3.47, 24.59], [3.74, 5.65, 25.38], [0.27, 3.67, 25.97], [7.21, 0.15, 25.84], [3.8, 3.8, 26.13], [3.73, 7.44, 26.21], [3.76, 1.88, 26.71], [5.39, 7.43, 27.29], [5.42, 3.91, 27.17], [2.41, 7.28, 27.53], [2.16, 3.86, 27.27], [0.09, 1.84, 27.33], [5.55, 1.95, 28.27], [2.05, 1.84, 28.32], [3.79, 2.54, 29.49], [4.51, 3.39, 41.17], [4.51, 5.27, 39.13], [4.51, 3.39, 37.07], [4.52, 5.28, 35.02], [4.52, 3.4, 32.99], [4.64, 5.38, 30.88], [0.8, 3.39, 41.17], [0.8, 5.27, 39.13], [0.8, 3.39, 37.07], [0.79, 5.27, 35.02], [0.8, 3.41, 32.97], [0.68, 5.19, 30.88], [2.66, 1.51, 41.17], [2.66, 3.39, 39.13], [2.66, 1.52, 37.07], [2.66, 3.4, 35.03], [2.65, 1.52, 33.0], [2.72, 3.56, 30.91], [4.51, 7.15, 41.17], [4.51, 1.51, 39.13], [4.51, 7.15, 37.07], [4.51, 1.5, 35.03], [4.51, 7.15, 32.95], [4.46, 1.34, 30.99], [6.37, 1.51, 41.17], [6.37, 3.39, 39.13], [6.37, 1.52, 37.07], [6.37, 3.39, 35.03], [6.38, 1.5, 32.99], [6.31, 3.3, 30.92], [0.8, 7.15, 41.17], [0.8, 1.51, 39.13], [0.8, 7.15, 37.07], [0.81, 1.52, 35.03], [0.81, 7.14, 32.95], [0.88, 1.61, 30.93], [2.66, 5.27, 41.17], [2.66, 7.15, 39.13], [2.66, 5.27, 37.07], [2.65, 7.14, 35.02], [2.66, 5.28, 32.95], [2.54, 7.05, 30.84], [6.37, 5.27, 41.17], [6.37, 7.15, 39.13], [6.37, 5.27, 37.07], [6.38, 7.16, 35.02], [6.37, 5.28, 32.96], [6.5, 7.24, 30.83]], "relaxed_positions_A": [[7.34, 5.63, 6.83], [5.76, 5.65, 8.15], [1.55, 5.61, 8.09], [3.64, 5.62, 8.86], [5.79, 0.14, 9.18], [5.8, 3.64, 9.14], [1.54, 0.11, 9.09], [1.53, 3.6, 9.11], [7.4, 5.63, 9.73], [3.73, 3.89, 10.4], [3.46, 7.41, 10.36], [7.41, 3.69, 10.27], [7.36, 0.06, 10.28], [7.43, 1.88, 11.04], [1.55, 7.33, 11.64], [1.43, 4.0, 11.67], [6.2, 7.24, 11.79], [5.97, 3.97, 11.7], [3.72, 1.88, 11.45], [3.73, 5.66, 11.71], [1.72, 1.89, 12.75], [5.71, 1.87, 12.75], [1.94, 5.66, 13.1], [5.48, 5.61, 13.13], [0.0, 1.88, 14.12], [0.0, 5.63, 14.19], [2.26, 0.24, 14.25], [2.26, 3.52, 14.25], [5.17, 0.24, 14.25], [5.17, 3.52, 14.25], [3.71, 5.63, 14.86], [0.0, 3.76, 15.56], [0.0, 0.0, 15.56], [3.71, 3.76, 15.56], [3.71, 0.0, 15.56], [3.71, 1.88, 16.25], [5.17, 7.27, 16.86], [5.17, 3.99, 16.86], [2.26, 7.27, 16.86], [2.26, 3.99, 16.86], [0.0, 1.88, 16.92], [0.0, 5.63, 16.99], [5.44, 1.88, 18.0], [1.99, 1.88, 18.0], [5.7, 5.63, 18.38], [1.72, 5.63, 18.38], [3.71, 1.88, 19.39], [3.71, 5.63, 19.46], [5.97, 0.24, 19.52], [5.97, 3.52, 19.52], [1.46, 0.24, 19.52], [1.46, 3.52, 19.52], [0.0, 5.63, 20.13], [3.71, 3.76, 20.83], [3.71, 0.0, 20.83], [0.0, 3.76, 20.83], [0.0, 0.0, 20.83], [0.0, 1.88, 21.53], [1.46, 7.27, 22.13], [1.46, 3.99, 22.13], [5.97, 7.27, 22.13], [5.97, 3.99, 22.13], [3.71, 1.88, 22.19], [3.71, 5.63, 22.26], [1.77, 1.9, 23.28], [5.67, 1.86, 23.24], [2.01, 5.65, 23.68], [5.43, 5.61, 23.67], [7.42, 1.92, 24.67], [7.44, 5.64, 24.9], [2.35, 0.27, 24.79], [2.22, 3.56, 24.77], [5.24, 0.2, 24.77], [4.95, 3.47, 24.64], [3.74, 5.64, 25.44], [0.23, 3.67, 26.04], [7.26, 0.12, 25.96], [3.78, 3.78, 26.16], [3.73, 7.45, 26.21], [3.77, 1.87, 26.8], [5.36, 7.42, 27.34], [5.4, 3.9, 27.21], [2.29, 7.31, 27.43], [2.16, 3.85, 27.32], [0.08, 1.87, 27.43], [5.54, 1.94, 28.36], [2.04, 1.82, 28.4], [3.79, 2.64, 29.6], [4.46, 3.41, 41.35], [4.46, 5.29, 39.3], [4.47, 3.41, 37.24], [4.48, 5.3, 35.16], [4.46, 3.42, 33.1], [4.57, 5.43, 30.97], [0.75, 3.41, 41.35], [0.75, 5.29, 39.3], [0.75, 3.41, 37.24], [0.74, 5.28, 35.17], [0.76, 3.44, 33.08], [0.6, 5.2, 30.97], [2.61, 1.53, 41.35], [2.61, 3.41, 39.3], [2.61, 1.53, 37.24], [2.61, 3.42, 35.16], [2.58, 1.53, 33.11], [2.65, 3.58, 31.02], [4.46, 7.17, 41.35], [4.46, 1.53, 39.3], [4.47, 7.17, 37.24], [4.46, 1.53, 35.16], [4.47, 7.17, 33.06], [4.36, 1.34, 31.07], [6.32, 1.53, 41.35], [6.32, 3.41, 39.3], [6.32, 1.53, 37.24], [6.31, 3.4, 35.16], [6.33, 1.54, 33.1], [6.23, 3.32, 31.02], [0.75, 7.17, 41.35], [0.75, 1.53, 39.3], [0.75, 7.17, 37.24], [0.76, 1.55, 35.18], [0.75, 7.16, 33.07], [0.82, 1.63, 31.03], [2.61, 5.29, 41.35], [2.61, 7.17, 39.3], [2.61, 5.29, 37.24], [2.6, 7.16, 35.17], [2.61, 5.32, 33.07], [2.44, 7.04, 30.92], [6.32, 5.29, 41.35], [6.32, 7.17, 39.3], [6.32, 5.29, 37.24], [6.33, 7.18, 35.17], [6.32, 5.3, 33.08], [6.45, 7.27, 30.95]], "largest_force_eV_per_A": 0.066}, "notes_on_the_results": {"warnings": ["Gd₃NbO₇'s bare levels, and so the dipole, are those of its partly filled plane, and may be far from a real surface's. So may the line-up, where the crystals hardly bond."]}, "run_times": ["structure search with the learned potential PET-MAD and D3 (136 atoms): 429 s on 16 vCPUs (AMD EPYC).", "r²SCAN+rVV10 potentials and edges of a bulk crystal in our DFT code (22 atoms): 8 s on 16 vCPUs (AMD EPYC).", "HSE06 band edges of a bulk crystal in our DFT code (22 atoms): 48 s on 60 vCPUs (AMD EPYC).", "r²SCAN+rVV10 relaxation of a slab in our DFT code, 2 runs (88 to 136 atoms): 141 to 2,368 s each on 16 vCPUs (AMD EPYC, Intel Xeon).", "r²SCAN+rVV10 single point of a slab in our DFT code, 2 runs (88 to 136 atoms): 174 to 3,558 s each on 16 vCPUs (AMD EPYC).", "r²SCAN+rVV10 relaxation of a slab in our DFT code (48 atoms): 51 s on 16 vCPUs (AMD EPYC).", "r²SCAN+rVV10 single point of a slab in our DFT code (48 atoms): 61 s on 16 vCPUs (AMD EPYC)."]}